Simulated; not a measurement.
{"property": "wetting of a surface by a metal: the energies of its first pseudomorphic layers", "metal": "Cu", "substrate": "graphene", "series": ["Whole layers on graphene, by the metal", "Whole layers of Cu, by the substrate"], "slab": "It's one free-standing layer. Its cell has 2 atoms.", "method": "Plane-wave PAW DFT, with a dipole correction, a 19×19 k-mesh and 0.15 eV of Gaussian smearing, from which the energies are extrapolated to none. r²SCAN+rVV10 (cutoff 450 eV) chose the structures. PBEsol (420 eV) and rev-vdW-DF2 (420 eV) relaxed those again wherever they give a value, with no wider search. Each of these has its own lattice constant. In the DFT code each final energy had a search for lower electronic states with collinear spins, which doesn't try every magnetic order. There is no spin–orbit, zero-point or thermal term, and no vibrations were calculated. The free atom is in each method's lowest state, which needn't be the real atom's.", "search": "Each layer has one atom in the face's smallest cell. It was relaxed from several symmetric places on each of the lowest stacks so far. Each method then relaxed the best again from a shifted start with no symmetry, while the other places may be saddles. Structures in which the metal tears the sheet weren't searched for, and can lie lower. The face's smallest cell allows nothing with a longer period, such as a slightly denser or looser layer, a dislocation, a ripple, or an alloy or antiferromagnetic order within a layer, any of which could lie lower. The clean face is unreconstructed too, which favours wetting where the real one reconstructs.", "definitions": "A layer's energy is the best stack's with it less the best without it, for each atom, over the unstrained bulk metal. If the first is negative, a whole layer is lower than large islands on this bare surface, so the metal wets it in equilibrium. If it's positive, this pseudomorphic layer alone doesn't wet.", "known_errors": "This method missed our own mark against measurements. In r²SCAN+rVV10 the first layer's sign gave the observed growth in 29 of 35 pairs, and wrongly said 'wets' in 1 and 'does not wet' in 5, while guessing that metals alone are wetted gets 29. Most of the latter misses are cobalt's. Real growth needn't be in equilibrium, and no nitride or carbide was among those pairs. On twelve of their own faces, metals' layers, which should be zero, were within 0.04 eV of it (about 1% of their cohesive energies). The smallest cell can hold a layer that isn't stable. ", "layers'_energies_over_the_bulk_metal_eV": {"layer 1": {"r²SCAN+rVV10": 0.91, "PBEsol": 0.91, "rev-vdW-DF2": 0.76}, "layer 2": {"r²SCAN+rVV10": 0.2, "PBEsol": 0.17, "rev-vdW-DF2": 0.19}, "layer 3": {"r²SCAN+rVV10": 0.01, "PBEsol": 0.0, "rev-vdW-DF2": 0.03}}, "agreement_on_the_sign": {"layer 1": "all 3 methods agree", "layer 2": "all 3 methods agree", "layer 3": "too close to tell, as a value is within 0.04 eV of zero"}, "first_layer's_change_of_the_surface_energy_J_per_m2": {"r²SCAN+rVV10": 2.79, "PBEsol": 2.79, "rev-vdW-DF2": 2.31}, "first_layer's_binding_against_free_atoms_eV": {"r²SCAN+rVV10": 3.23, "PBEsol": 3.16, "rev-vdW-DF2": 2.84}, "free_atom's_unpaired_electrons": {"r²SCAN+rVV10": 1.0, "PBEsol": 1.0, "rev-vdW-DF2": 1.0}, "bulk_metal_cohesive_energy_eV": {"r²SCAN+rVV10": 4.14, "PBEsol": 4.08, "rev-vdW-DF2": 3.6}, "in_r²SCAN+rVV10": {"surface_cell_ang": [[2.455, 0.0], [1.227, 2.126]], "bulk_metal": "fcc, with a = 3.561 Å", "principal_strains_of_the_layers_percent": {"against its own fcc (111)": [-2.5, -2.5]}, "clean_slab": {"work_function_eV": 4.26}, "with 1 layer": {"neighbours_beneath_from_the_first_layer_up": ["1 C at 3.30 Å and 3 C at 3.59 Å, and straight above C at a depth of 3.30 Å"], "top_layer's_other_places_over_this_one_eV": {"6 C at 3.63 Å": 0.0}, "bader_charges_from_the_first_layer_up_e": [0.0], "Hirshfeld_moments_from_the_first_layer_up_muB": [0.0], "top_layer's_d_band_centre_within_-10_to_8_eV_of_the_Fermi_level_eV": -2.09, "work_function_eV": 4.74, "atoms_ang": ["C 0.001 0.002 1.561", "C 1.228 0.711 1.562", "Cu 1.226 0.705 4.857"]}, "with 2 layers": {"neighbours_beneath_from_the_first_layer_up": ["1 C at 3.35 Å, 1 C at 3.63 Å and 2 C at 3.64 Å, and straight above C at a depth of 3.35 Å", "3 Cu at 2.52 Å, and straight above C at a depth of 5.43 Å"], "bader_charges_from_the_first_layer_up_e": [0.0, 0.0], "Hirshfeld_moments_from_the_first_layer_up_muB": [0.0, 0.0], "top_layer's_d_band_centre_within_-10_to_8_eV_of_the_Fermi_level_eV": -2.68, "work_function_eV": 4.97, "atoms_ang": ["C -0.003 -0.007 1.530", "C 1.224 0.701 1.531", "Cu 1.229 0.714 4.877", "Cu 3.684 2.132 6.958"]}, "with 3 layers": {"neighbours_beneath_from_the_first_layer_up": ["1 C at 3.33 Å and 3 C at 3.62 Å, and straight above C at a depth of 3.33 Å", "3 Cu at 2.50 Å", "3 Cu at 2.50 Å, and straight above C at a depth of 7.46 Å"], "bader_charges_from_the_first_layer_up_e": [-0.02, 0.04, -0.02], "Hirshfeld_moments_from_the_first_layer_up_muB": [0.0, 0.0, 0.0], "top_layer's_d_band_centre_within_-10_to_8_eV_of_the_Fermi_level_eV": -2.72, "work_function_eV": 5.05, "atoms_ang": ["C 0.616 0.355 1.568", "C 1.844 1.064 1.568", "Cu 0.612 0.354 4.902", "Cu 3.067 1.772 6.966", "Cu 5.522 3.189 9.031"]}}, "run_times": ["r²SCAN+rVV10 scan of a sheet's lattice constant in the DFT code (2 atoms): 6 s on 8 vCPUs (AMD EPYC).", "r²SCAN+rVV10 relaxation of a clean slab (2 atoms): 10 s on 16 vCPUs (AMD EPYC).", "r²SCAN+rVV10 relaxation of whole layers, with the search for lower states, in the DFT code, 14 runs (3 to 5 atoms): 36 to 76 s each on 8 vCPUs (AMD EPYC).", "r²SCAN+rVV10 relaxation of whole layers from a shifted start, with no symmetry, in the DFT code, 3 runs (3 to 5 atoms): 10 to 31 s each on 8 vCPUs (AMD EPYC).", "PBEsol scan of a sheet's lattice constant in the DFT code (2 atoms): 5 s on 8 vCPUs (AMD EPYC).", "PBEsol relaxation of a clean slab (2 atoms): 3 s on 16 vCPUs (AMD EPYC).", "PBEsol relaxation of whole layers, with the search for lower states, in the DFT code, 3 runs (3 to 5 atoms): 15 to 38 s each on 8 vCPUs (AMD EPYC).", "PBEsol relaxation of whole layers from a shifted start, with no symmetry, in the DFT code, 3 runs (3 to 5 atoms): 9 to 11 s each on 8 vCPUs (AMD EPYC).", "rev-vdW-DF2 scan of a sheet's lattice constant in the DFT code (2 atoms): 8 s on 8 vCPUs (AMD EPYC).", "rev-vdW-DF2 relaxation of a clean slab (2 atoms): 3 s on 16 vCPUs (AMD EPYC).", "rev-vdW-DF2 relaxation of whole layers, with the search for lower states, in the DFT code, 3 runs (3 to 5 atoms): 20 to 35 s each on 8 vCPUs (AMD EPYC).", "rev-vdW-DF2 relaxation of whole layers from a shifted start, with no symmetry, in the DFT code, 3 runs (3 to 5 atoms): 8 to 12 s each on 8 vCPUs (AMD EPYC).", "r²SCAN+rVV10 single point of a clean slab, with the search for lower states, in the DFT code (2 atoms): 9 s on 16 vCPUs (AMD EPYC).", "r²SCAN+rVV10 states of a free atom in the DFT code (1 atoms): 31 s on 8 vCPUs (AMD EPYC).", "r²SCAN+rVV10 relaxation of a bulk metal in the DFT code (1 atoms): 8 s on 8 vCPUs (AMD EPYC).", "PBEsol single point of a clean slab, with the search for lower states, in the DFT code (2 atoms): 7 s on 16 vCPUs (AMD EPYC).", "PBEsol states of a free atom in the DFT code (1 atoms): 11 s on 8 vCPUs (AMD EPYC).", "PBEsol relaxation of a bulk metal in the DFT code (1 atoms): 7 s on 8 vCPUs (AMD EPYC).", "rev-vdW-DF2 single point of a clean slab, with the search for lower states, in the DFT code (2 atoms): 8 s on 16 vCPUs (AMD EPYC).", "rev-vdW-DF2 states of a free atom in the DFT code (1 atoms): 23 s on 8 vCPUs (AMD EPYC).", "rev-vdW-DF2 relaxation of a bulk metal in the DFT code (1 atoms): 8 s on 8 vCPUs (AMD EPYC)."]}